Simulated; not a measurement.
{"formula": "CsMgAlH6", "space_group": "Imma", "property": "Bader charges", "method": {"name": "r²SCAN, with Bader's analysis of the density", "program": "our DFT code", "known_error": "In our tests on over 100 crystals, our DFT code's and VASP's mean charges of an element differed by 0.01 e in the median, and by about 0.3 e at most, in perchlorates, where our DFT code's match a calculation with all the electrons."}, "notes": ["A Bader charge is not an oxidation state: in a salt it's usually smaller, and in an alloy it also counts how the atoms share the space.", "Our own script averages the atoms' charges, and gives any maximum of the density on a bond between two like atoms of a non-metal or metalloid to those atoms.", "The remaining notes are on the crystal's structure and ground state.", "The gap in r²SCAN is typically 20 to 30% too narrow, by our tests."], "structure": {"cell": {"a": 6.769, "b": 6.963, "c": 9.686}, "sites": [["Cs", "4e", 0, 0.25, 0.6161], ["Mg", "4a", 0, 0, 0], ["Al", "4c", 0.25, 0.25, 0.25], ["H", "4e", 0, 0.25, 0.3013], ["H", "4e", 0, 0.25, 0.9212], ["H", "16j", 0.209, 0.074, 0.1289]], "relaxed_in": "r²SCAN", "starting_structure": "a guess, made by putting other elements into another crystal's structure, and relaxing or resizing it with learned potentials"}, "values": {"mean_charges_e": {"Cs": 0.83, "Mg": 1.67, "Al": 2.36, "H": -0.81}, "mean_basin_volumes_Å3": {"Cs": 34.5, "Mg": 5.9, "Al": 4.6, "H": 11.5}}, "ground_state": {"method": "r²SCAN", "program": "our DFT code", "energy_above_hull_meV_per_atom": 0, "magnetic_order": "none"}, "run_times": {"this_property": ["Our DFT code, r²SCAN single point with Bader charges (18 atoms, 192 k-points): 17 s on 4 vCPUs (Intel Xeon)."]}}